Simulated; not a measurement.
{"material": "Fd-3m Si(110) on R-3c LaAlO₃(10-14)", "family": "junctions of semiconductors and insulators", "design": {"substrate": "LaAlO3", "film": "Si", "fit": 1}, "method": "One abrupt interface between two stoichiometric slabs in vacuum, at 0 K, with the film strained to the substrate. Indices are on the axes of each space group's standard setting. Each crystal was relaxed beforehand in r²SCAN+rVV10 in VASP. The learned potential PET-MAD ranked its faces and endings, and with D3 chose the arrangement, and but for magnetic metals and some other magnets set the film's thinning and inner displacements and each slab's far face, which DFT holds as they are. r²SCAN+rVV10 in our DFT code (PAW, 480 eV, dipole correction) relaxed up to 6 Å on each side of the interface, and the same atoms of each slab alone, for up to three pairs of endings. The values are those of the pair with the highest work of separation less the cost of its two cuts, which is the potential's less what the bare slabs gain in DFT. Band edges are those of the unstrained bulk crystals in HSE06, plus any spin–orbit shift from r²SCAN in VASP, lined up by the atoms' potentials in each slab's middle, and followed to the interface along any field there.", "check_against_measurements": {"summary": "The valence offsets were compared with published measurements on 103 pairs, whatever face was measured, and the conduction offsets on 40, many of them derived from measured gaps. They were 0.91 and 0.93 eV off (root mean square). Half of the valence offsets were within 0.38 eV, but 19 missed by over 1 eV, and the worst by 3.9 eV. Sorted afterwards, those with a face that is said to be made neutral by a partly filled plane, or with a warning of a field, did no better than predicting no change, and those with a gap of over 6 eV were about 1.2 eV off. The work and the dipole are unchecked. About a fifth of the library was added after this comparison: most of its magnets, ordered alloys and semimetals, every crystal of over 24 atoms, and those with Pr, Nd or a noble gas.", "properties": {"valence offset": {"bar": "missed, with a mean error in a change of 0.92 eV, against a bar of 0.35 and 1.76 for predicting no change", "least_change_taken_as_resolved": "0.95 eV"}, "conduction offset": {"bar": "missed, with a mean error in a change of 0.70 eV, against a bar of 0.35 and 1.42 for predicting no change", "least_change_taken_as_resolved": "0.95 eV"}}}, "known_limit": "Our DFT code often warns that a k-mesh, which is shifted off Γ, lacks the crystal's symmetry. For 107 bulk crystals with that warning, the HSE06 gaps were within 0.1 eV of VASP's. Its effect on the slabs is untested.", "warnings": ["Nothing tests how far the two crystals would react in time, or whether this interface could be grown. Other faces, endings or oxygen contents can give very different values."], "caution": "Some of these results are doubtful; see the notes after them.", "substrate": {"formula": "LaAlO3", "space_group": "R-3c", "lattice_lengths_A": [5.35, 5.35, 13.066], "face": "(10-14)", "cells_in_the_ending": 1, "outer_planes_before_relaxing": "O₂, La₂Al₂O₂ at 1.4 Å, O₄ at 2.7 Å (the cut goes through a plane of O₄, and leaves it partly filled, with O₂)", "on_the_relaxed_bare_face": "each element's outermost atom lies at a depth of 0.0 Å for O, 0.9 Å for La and 1.1 Å for Al", "hse06_gap_eV": 5.24, "r2scan_rvv10_gap_without_spin_orbit_coupling_eV": 4.34, "spin_orbit_coupling_included": true, "bare_ionisation_energy_eV": 7.46, "bare_electron_affinity_eV": 2.21}, "film": {"formula": "Si", "space_group": "Fd-3m", "lattice_lengths_A": [5.431, 5.431, 5.431], "face": "(110)", "cells_in_the_ending": 1, "outer_planes_before_relaxing": "Si₂, Si₂ at 1.9 Å", "note": "The lattice lengths are the unstrained crystal's, and the bare levels the strained film's.", "hse06_gap_eV": 1.12, "r2scan_rvv10_gap_without_spin_orbit_coupling_eV": 0.72, "spin_orbit_coupling_included": false, "bare_ionisation_energy_eV": 5.45, "bare_electron_affinity_eV": 4.34}, "fit": "2 cells of Si(110) on 1 of LaAlO₃(10-14), with [001] along [1-210], in 40.4 Å² and 122 atoms; the film is strained by −1.5% and −1.6% in the plane and +1.0% along its normal", "values": {"valence_offset_eV": 4.47, "conduction_offset_eV": 0.34, "work_of_separation_J_per_m2": 2.07, "shortest_distance_across_A": 1.75, "interface_dipole_eV": 2.46, "alignment": "staggered (type II), with the lower conduction edge in LaAlO₃ and the higher valence edge in Si"}, "standard_errors": {}, "definitions": {"valence_offset_eV": "The film's valence edge less the substrate's.", "conduction_offset_eV": "The film's conduction edge less the substrate's.", "work_of_separation_J_per_m2": "The energy to part the interface into two relaxed slabs, with the film still strained.", "shortest_distance_across_A": "The shortest distance between an atom of the substrate and one of the film.", "interface_dipole_eV": "How far joining raises the film's levels against the substrate's, from where a common vacuum level puts them."}, "search": ["the learned potential PET-MAD, with D3's dispersion, relaxed 30 placings of 3 pairs of endings, and has a work of separation of 2.33 J/m² for this one", "LaAlO₃ ends, before relaxing and in one cell of its face, in O₂, La₂Al₂O₂ at 1.4 Å, O₄ at 2.7 Å (the cut goes through a plane of O₄, and leaves it partly filled, with O₂)", "Si ends, before relaxing and in one cell of its face, in Si₂, Si₂ at 1.9 Å", "the far face of Si, away from the interface, is capped with hydrogen, which the count of atoms includes"], "other_endings": ["in the same DFT with LaAlO₃ ending in O₂, La₂Al₂O₂ at 1.3 Å, O₄ at 2.6 Å (the cut goes through a plane of O₄, and leaves it partly filled, with O₂), which ranks 0.07 J/m² behind: valence offset +3.95 eV, conduction offset −0.18 eV, dipole +1.86 eV and work of separation 1.84 J/m², with a bare ionisation energy of 7.55 eV for LaAlO₃ and Si–O nearest across (its joined cell's furthest atom, of O, moved 0.33 Å; less sure, for states deep in a bare slab's gap)", "in the same DFT with LaAlO₃ ending in another arrangement of the same planes, which ranks 0.13 J/m² behind: valence offset +3.98 eV, conduction offset −0.15 eV, dipole +1.78 eV and work of separation 1.88 J/m², with a bare ionisation energy of 7.66 eV for LaAlO₃ and Si–O nearest across (its joined cell's furthest atom, of O, moved 0.44 Å; less sure, for states deep in a bare slab's gap)"], "bonding": "shortest distance across 1.75 Å (Si–O, the film's atom first); contacts within 1.17 times their covalent radii and 0.7 Å of both atoms' shortest: Si–O 4.9 per nm² at 1.75–1.76 Å, Si–La 4.9 per nm² at 3.13 Å", "structure": {"cell_A": [[5.35, 0.0, 0.0], [0.0, 7.558, 0.0], [0.0, 0.0, 56.0]], "symbols": "O O La La Al Al O O O O O O La La Al Al O O O O O O La La Al Al O O O O O O La La Al Al O O O O O O La La Al Al O O O O O O La La Al Al O O O O O O La La Al Al O O O O Si Si Si Si Si Si Si Si Si Si Si Si Si Si Si Si Si Si Si Si Si Si Si Si H H Si Si Si Si Si Si Si Si Si Si Si Si Si Si Si Si Si Si Si Si Si Si Si Si H H", "substrate_atoms": 70, "positions_from_the_learned_potential_A": [[4.33, 3.74, 6.86], [4.32, 7.54, 6.91], [5.27, 5.64, 7.83], [5.29, 1.87, 7.87], [2.84, 3.74, 7.95], [2.82, 7.55, 7.98], [2.6, 5.64, 7.83], [2.48, 1.87, 7.77], [1.25, 7.49, 9.05], [3.93, 3.67, 9.38], [1.31, 3.79, 9.13], [3.87, 0.05, 9.45], [2.65, 1.88, 10.62], [2.65, 5.63, 10.57], [0.01, 7.54, 10.57], [5.34, 3.75, 10.57], [0.13, 1.86, 10.59], [5.26, 5.65, 10.55], [4.01, 3.67, 11.92], [1.43, 7.44, 11.81], [4.12, 0.06, 12.03], [1.33, 3.85, 11.91], [5.35, 5.65, 13.25], [5.35, 1.87, 13.25], [2.67, 3.76, 13.25], [2.67, 7.54, 13.25], [2.83, 5.65, 13.25], [2.52, 1.87, 13.25], [1.26, 7.43, 14.51], [4.09, 3.65, 14.51], [1.41, 3.87, 14.66], [3.94, 0.09, 14.66], [2.67, 1.88, 15.92], [2.67, 5.65, 15.92], [5.35, 7.54, 15.92], [5.35, 3.76, 15.92], [0.15, 1.88, 15.92], [5.2, 5.65, 15.92], [3.94, 3.66, 17.18], [1.41, 7.44, 17.18], [4.09, 0.1, 17.33], [1.26, 3.87, 17.33], [5.35, 5.66, 18.58], [5.35, 1.88, 18.58], [2.67, 3.77, 18.58], [2.67, 7.55, 18.58], [2.83, 5.66, 18.58], [2.52, 1.88, 18.58], [1.34, 7.48, 19.95], [4.08, 3.69, 19.86], [1.43, 3.85, 20.05], [3.99, 0.07, 19.95], [2.68, 1.88, 21.19], [2.69, 5.68, 21.21], [5.33, 7.55, 21.27], [5.34, 3.77, 21.27], [0.1, 1.89, 21.28], [5.28, 5.66, 21.27], [3.91, 3.72, 22.47], [1.18, 7.5, 22.78], [3.97, 0.04, 22.54], [1.12, 3.83, 22.86], [5.19, 5.67, 23.96], [5.23, 1.89, 23.94], [2.67, 3.77, 23.8], [2.68, 0.0, 23.81], [2.7, 5.66, 23.75], [2.57, 1.88, 23.75], [3.93, 3.75, 25.16], [3.93, 0.02, 25.18], [0.5, 1.89, 47.94], [4.5, 3.78, 47.94], [3.18, 3.77, 46.01], [1.82, 1.88, 46.01], [0.5, 1.88, 44.08], [4.5, 3.77, 44.08], [3.18, 3.77, 42.15], [1.82, 1.88, 42.15], [0.5, 1.88, 40.21], [4.5, 3.77, 40.21], [3.18, 3.77, 38.27], [1.82, 1.88, 38.27], [0.5, 1.88, 36.33], [4.5, 3.77, 36.33], [3.18, 3.77, 34.39], [1.82, 1.88, 34.39], [0.5, 1.88, 32.45], [4.5, 3.77, 32.45], [3.18, 3.77, 30.5], [1.83, 1.88, 30.53], [0.52, 1.89, 28.59], [4.5, 3.78, 28.56], [3.09, 3.77, 26.67], [1.67, 1.89, 26.58], [1.39, 1.89, 49.14], [3.6, 3.78, 49.14], [0.5, 5.67, 47.94], [4.5, 7.56, 47.94], [3.18, 7.55, 46.01], [1.82, 5.66, 46.01], [0.5, 5.66, 44.08], [4.5, 7.55, 44.08], [3.18, 7.55, 42.15], [1.82, 5.66, 42.15], [0.5, 5.66, 40.21], [4.5, 7.55, 40.21], [3.18, 7.55, 38.27], [1.82, 5.66, 38.27], [0.5, 5.66, 36.33], [4.5, 7.55, 36.33], [3.18, 7.55, 34.39], [1.82, 5.66, 34.39], [0.5, 5.66, 32.45], [4.5, 7.55, 32.45], [3.18, 7.55, 30.5], [1.82, 5.66, 30.52], [0.52, 5.66, 28.58], [4.51, 7.55, 28.57], [3.08, 0.01, 26.68], [1.69, 5.67, 26.57], [1.39, 5.67, 49.14], [3.6, 7.56, 49.14]], "relaxed_positions_A": [[4.33, 3.74, 6.86], [4.32, 7.54, 6.91], [5.27, 5.64, 7.83], [5.29, 1.87, 7.87], [2.84, 3.74, 7.95], [2.82, 7.55, 7.98], [2.6, 5.64, 7.83], [2.48, 1.87, 7.77], [1.25, 7.49, 9.05], [3.93, 3.67, 9.38], [1.31, 3.79, 9.13], [3.87, 0.05, 9.45], [2.65, 1.88, 10.62], [2.65, 5.63, 10.57], [0.01, 7.54, 10.57], [5.34, 3.75, 10.57], [0.13, 1.86, 10.59], [5.26, 5.65, 10.55], [4.01, 3.67, 11.92], [1.43, 7.44, 11.81], [4.12, 0.06, 12.03], [1.33, 3.85, 11.91], [5.35, 5.65, 13.25], [5.35, 1.87, 13.25], [2.67, 3.76, 13.25], [2.67, 7.54, 13.25], [2.83, 5.65, 13.25], [2.52, 1.87, 13.25], [1.26, 7.43, 14.51], [4.09, 3.65, 14.51], [1.41, 3.87, 14.66], [3.94, 0.09, 14.66], [2.67, 1.88, 15.92], [2.67, 5.65, 15.92], [5.35, 7.54, 15.92], [5.35, 3.76, 15.92], [0.15, 1.88, 15.92], [5.2, 5.65, 15.92], [3.94, 3.66, 17.18], [1.41, 7.44, 17.18], [4.09, 0.1, 17.33], [1.26, 3.87, 17.33], [5.35, 5.66, 18.58], [5.35, 1.88, 18.58], [2.67, 3.77, 18.58], [2.67, 7.55, 18.58], [2.83, 5.66, 18.58], [2.52, 1.88, 18.58], [1.33, 7.47, 19.93], [4.11, 3.68, 19.82], [1.44, 3.86, 20.05], [3.99, 0.09, 19.93], [2.66, 1.88, 21.22], [2.67, 5.68, 21.25], [5.33, 7.55, 21.27], [5.34, 3.78, 21.27], [0.13, 1.89, 21.25], [5.25, 5.66, 21.23], [3.88, 3.71, 22.43], [1.2, 7.48, 22.76], [3.96, 0.06, 22.52], [1.11, 3.85, 22.85], [5.22, 5.68, 24.02], [5.25, 1.89, 23.99], [2.69, 3.77, 23.79], [2.7, 0.01, 23.81], [2.73, 5.67, 23.73], [2.55, 1.89, 23.73], [3.96, 3.74, 25.14], [3.96, 0.04, 25.17], [0.49, 1.9, 47.94], [4.5, 3.79, 47.94], [3.18, 3.78, 46.02], [1.82, 1.89, 46.02], [0.5, 1.89, 44.08], [4.49, 3.78, 44.08], [3.17, 3.78, 42.15], [1.82, 1.89, 42.15], [0.5, 1.89, 40.21], [4.49, 3.78, 40.21], [3.17, 3.78, 38.27], [1.82, 1.89, 38.27], [0.5, 1.89, 36.33], [4.49, 3.78, 36.33], [3.17, 3.78, 34.39], [1.82, 1.89, 34.39], [0.5, 1.89, 32.45], [4.49, 3.78, 32.45], [3.18, 3.78, 30.5], [1.82, 1.89, 30.52], [0.51, 1.89, 28.59], [4.5, 3.78, 28.56], [3.09, 3.76, 26.67], [1.67, 1.88, 26.57], [1.39, 1.9, 49.14], [3.6, 3.79, 49.14], [0.49, 5.68, 47.94], [4.5, 7.57, 47.94], [3.18, 7.56, 46.02], [1.82, 5.67, 46.02], [0.5, 5.67, 44.08], [4.49, 7.56, 44.08], [3.17, 7.56, 42.15], [1.82, 5.67, 42.15], [0.5, 5.67, 40.21], [4.49, 7.56, 40.21], [3.17, 7.56, 38.27], [1.82, 5.67, 38.27], [0.5, 5.67, 36.33], [4.49, 7.56, 36.33], [3.17, 7.56, 34.39], [1.82, 5.67, 34.39], [0.5, 5.67, 32.45], [4.49, 7.56, 32.45], [3.17, 7.55, 30.51], [1.81, 5.67, 30.51], [0.51, 5.67, 28.57], [4.5, 7.56, 28.57], [3.1, 0.01, 26.69], [1.71, 5.67, 26.55], [1.39, 5.68, 49.14], [3.6, 7.57, 49.14]], "largest_force_eV_per_A": 0.019}, "notes_on_the_results": {"warnings": ["LaAlO₃'s bare levels, and so the dipole, are those of its partly filled plane, and may be far from a real surface's. So may the line-up, where the crystals hardly bond.", "Alone, the slab of Si has states deep in its gap, as a face that isn't fully reconstructed does. Its bare levels, the dipole and the work may therefore be far from a real surface's, and so may the line-up where the crystals hardly bond."]}, "run_times": ["structure search with the learned potential PET-MAD and D3 (122 atoms): 369 s on 16 vCPUs (AMD EPYC).", "r²SCAN+rVV10 potentials and edges of a bulk crystal in our DFT code, 2 runs (2 to 10 atoms): 5 to 9 s each on 16 vCPUs (Intel Xeon).", "HSE06 band edges of a bulk crystal in our DFT code, 2 runs (2 to 10 atoms): 6 s each on 16 vCPUs (AMD EPYC, Intel Xeon).", "r²SCAN+rVV10 relaxation of a slab in our DFT code, 7 runs (52 to 122 atoms): 55 to 318 s each on 16 vCPUs (AMD EPYC).", "r²SCAN+rVV10 single point of a slab in our DFT code, 7 runs (52 to 122 atoms): 23 to 137 s each on 16 vCPUs (AMD EPYC, Intel Xeon)."]}